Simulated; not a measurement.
{"subject": "Segregation of O to the (11-21)[1-100] symmetric tilt boundary of Ru (hcp)", "series": ["Guests at the (11-21)[1-100] symmetric tilt boundary of Ru (hcp), in which the guest changes", "O at the grain boundaries of Ru (hcp), in which the boundary changes", "O at the (11-21)[1-100] symmetric tilt boundary of hcp metals, in which the host changes"], "method": "Plane-wave PAW r²SCAN, at a cutoff of 540 eV, with no spin–orbit coupling, zero-point energy or entropy. The periodic cell has 160 sites and one guest for every 0.84 nm² of the boundary, 9.4 Å from its images. Its size is fixed, and its second boundary, whose atoms are held, is 12.9 Å away. The learned potential PET-MAD proposed forms at the boundary from 124 starts. r²SCAN relaxed 23 of those forms, mostly the likeliest to be lowest. The perfect crystal, in a cell of 96 sites, was searched likewise. The starts had the guest both on sites and in holes, and an atom that it replaces goes to the perfect crystal. A guest beside a vacancy wasn't tried, and a large one may lie lower there. Relaxations ran to 0.015 eV/Å, looser than the program's default, on 5 k-points with a Gaussian smearing of 0.25 eV. Each energy is a single point on 29 k-points, at a smearing of 0.15 eV, with a search for lower electronic states, extrapolated to no smearing. In those the program solves a few k-points and interpolates to the rest, which isn't its default, and the search's trials take a coarser mesh. The other cells' meshes are about as dense. The other methods are such single points on r²SCAN's lowest structures, scaled to their own volume of Ru: PBEsol (510 eV, lengths × 0.9954) and RPBE (510 eV, lengths × 1.0116). Neighbours are an element's atoms up to 1.25 times as far as its nearest. A segregation energy is a form's energy less that of the guest's lowest form in the perfect crystal, so a negative one means that the boundary binds it. Whether the guest would dissolve or precipitate isn't tested.", "known_errors": "In our tests on 14 cases in metals, twice the area moved the lowest segregation energy by 0.04 eV on average (6% of the mean size, and at most 0.20 eV), and the change in the work of separation by 0.05 eV on average (5% of the mean size, and at most 0.39 eV). Harder searches on other potentials found a form over 0.05 eV lower, in the bulk or at the boundary, in none of 40 random cases, and on the faces in 1 of 40.", "lab_check": "This sort missed its lab check, of segregation energies in metals. Differences between guests' enthalpies in one metal were off by 0.43 eV, or 139% of their measured size. The median of three of our higher-energy boundaries stood for a polycrystal. Ours is the lowest site's energy at 0 K, while a measurement is made hot, and averages over many sites.", "clean_boundary": {"method": "r²SCAN", "crystal": "hcp", "disorientation_deg": 35.21, "energy_J_m2": 0.995, "excess_volume_A": 0.05, "work_of_separation_J_m2": 6.13, "roomiest_hole_radius_A": 1.89, "roomiest_hole_radius_in_the_bulk_A": 1.89, "repeat_in_coincidence_cells": 1, "found_by": "A search of 2,897 trials on interatomic potentials, ranked by the learned PET-MAD, varied the grains' slide, the boundary's number of atoms and its repeat, at the crystal's composition. r²SCAN relaxed the lowest candidates, and this is the lowest of those that ended soundly, or the simplest that ties with it."}, "in_the_perfect_crystal": [{"form": "interstitial", "r²SCAN": {"nearest_site_of_the_clean_cell_A": 1.49, "guest_to_neighbours_A": {"Ru": [1.87, 1.9, 1.91, 1.91]}, "guest_Voronoi_volume_A3": 9.8, "largest_move_of_the_host_A": 0.38, "guest_Bader_charge_e": -0.98}}, {"form": "in place of Ru", "r²SCAN": {"site_without_the_guest": {"neighbours": "12 Ru at a mean 2.67 Å", "Voronoi_volume_A3": 13.5}, "guest_off_that_site_A": 1.0, "guest_to_neighbours_A": {"Ru": [1.97, 1.97, 1.97]}, "guest_Voronoi_volume_A3": 13.0, "largest_move_of_the_host_A": 0.05, "guest_Bader_charge_e": -0.89, "above_the_lowest_eV": 0.29}}], "at_the_boundary": [{"form": "interstitial, 0.7 Å from the plane", "such_places_per_nm2": 9.55, "r²SCAN": {"nearest_site_of_the_clean_cell_A": 1.63, "guest_to_neighbours_A": {"Ru": [1.92, 1.93, 1.93, 1.97]}, "guest_Voronoi_volume_A3": 9.7, "largest_move_of_the_host_A": 0.3, "guest_Bader_charge_e": -0.99, "segregation_energy_eV": -0.6}}, {"form": "interstitial, 0.7 Å from the plane", "such_places_per_nm2": 9.55, "r²SCAN": {"nearest_site_of_the_clean_cell_A": 1.42, "guest_to_neighbours_A": {"Ru": [1.91, 1.91, 1.93, 1.98]}, "guest_Voronoi_volume_A3": 9.8, "largest_move_of_the_host_A": 0.53, "guest_Bader_charge_e": -0.99, "segregation_energy_eV": -0.59}}, {"form": "interstitial, 1.6 Å from the plane", "such_places_per_nm2": 9.55, "r²SCAN": {"nearest_site_of_the_clean_cell_A": 1.44, "guest_to_neighbours_A": {"Ru": [1.92, 1.93, 1.94, 1.96]}, "guest_Voronoi_volume_A3": 10.2, "largest_move_of_the_host_A": 0.5, "guest_Bader_charge_e": -0.99, "segregation_energy_eV": -0.58}}, {"form": "in place of Ru, 1.5 Å from the plane (the roomiest site)", "such_places_per_nm2": 9.55, "r²SCAN": {"site_without_the_guest": {"neighbours": "12 Ru at a mean 2.70 Å", "Voronoi_volume_A3": 13.7}, "guest_off_that_site_A": 1.06, "guest_to_neighbours_A": {"Ru": [1.98, 1.99, 2.02, 2.42]}, "guest_Voronoi_volume_A3": 12.8, "largest_move_of_the_host_A": 0.27, "guest_Bader_charge_e": -0.92, "segregation_energy_eV": -0.58}}, {"form": "interstitial, 1.3 Å from the plane", "such_places_per_nm2": 9.55, "r²SCAN": {"nearest_site_of_the_clean_cell_A": 1.58, "guest_to_neighbours_A": {"Ru": [1.91, 1.93, 1.93, 1.97]}, "guest_Voronoi_volume_A3": 10.0, "largest_move_of_the_host_A": 0.33, "guest_Bader_charge_e": -0.99, "segregation_energy_eV": -0.56}}, {"form": "interstitial, on the plane", "such_places_per_nm2": 9.55, "r²SCAN": {"nearest_site_of_the_clean_cell_A": 1.6, "guest_to_neighbours_A": {"Ru": [1.89, 1.91, 1.93, 1.96]}, "guest_Voronoi_volume_A3": 9.9, "largest_move_of_the_host_A": 0.33, "guest_Bader_charge_e": -0.99, "segregation_energy_eV": -0.55}}, {"form": "in place of Ru, 0.9 Å from the plane", "such_places_per_nm2": 9.55, "r²SCAN": {"site_without_the_guest": {"neighbours": "12 Ru at a mean 2.71 Å", "Voronoi_volume_A3": 13.7}, "guest_off_that_site_A": 0.91, "guest_to_neighbours_A": {"Ru": [1.98, 1.99, 2.02, 2.46]}, "guest_Voronoi_volume_A3": 12.7, "largest_move_of_the_host_A": 0.15, "guest_Bader_charge_e": -0.92, "segregation_energy_eV": -0.53}}, {"form": "interstitial, on the plane", "such_places_per_nm2": 9.55, "r²SCAN": {"nearest_site_of_the_clean_cell_A": 1.6, "guest_to_neighbours_A": {"Ru": [1.93, 1.94, 1.94, 2.0, 2.41]}, "guest_Voronoi_volume_A3": 9.6, "largest_move_of_the_host_A": 0.34, "guest_Bader_charge_e": -1.0, "segregation_energy_eV": -0.53}}, {"form": "interstitial, 2.2 Å from the plane", "such_places_per_nm2": 9.55, "r²SCAN": {"nearest_site_of_the_clean_cell_A": 1.49, "guest_to_neighbours_A": {"Ru": [1.92, 1.93, 1.94, 1.95]}, "guest_Voronoi_volume_A3": 10.1, "largest_move_of_the_host_A": 0.45, "guest_Bader_charge_e": -0.98, "segregation_energy_eV": -0.47}}, {"form": "interstitial, 2.0 Å from the plane", "such_places_per_nm2": 9.55, "r²SCAN": {"nearest_site_of_the_clean_cell_A": 1.51, "guest_to_neighbours_A": {"Ru": [1.91, 1.92, 1.93, 1.96]}, "guest_Voronoi_volume_A3": 10.1, "largest_move_of_the_host_A": 0.49, "guest_Bader_charge_e": -0.99, "segregation_energy_eV": -0.39}}, {"form": "interstitial, on the plane", "such_places_per_nm2": 4.77, "r²SCAN": {"nearest_site_of_the_clean_cell_A": 1.69, "guest_to_neighbours_A": {"Ru": [1.92, 1.93, 1.93, 1.95]}, "guest_Voronoi_volume_A3": 9.2, "largest_move_of_the_host_A": 0.24, "guest_Bader_charge_e": -1.0, "segregation_energy_eV": -0.37}}, {"form": "interstitial, 1.0 Å from the plane", "such_places_per_nm2": 9.55, "r²SCAN": {"nearest_site_of_the_clean_cell_A": 1.32, "guest_to_neighbours_A": {"Ru": [1.92, 1.93, 1.94, 1.97]}, "guest_Voronoi_volume_A3": 10.2, "largest_move_of_the_host_A": 0.61, "guest_Bader_charge_e": -0.99, "segregation_energy_eV": -0.36}}, {"form": "interstitial, 0.6 Å from the plane", "such_places_per_nm2": 9.55, "r²SCAN": {"nearest_site_of_the_clean_cell_A": 1.57, "guest_to_neighbours_A": {"Ru": [1.88, 1.9, 1.93, 1.94]}, "guest_Voronoi_volume_A3": 9.9, "largest_move_of_the_host_A": 0.32, "guest_Bader_charge_e": -0.99, "segregation_energy_eV": -0.24}}, {"form": "interstitial, 1.3 Å from the plane", "such_places_per_nm2": 9.55, "r²SCAN": {"nearest_site_of_the_clean_cell_A": 1.3, "guest_to_neighbours_A": {"Ru": [1.91, 1.93, 1.94, 1.99]}, "guest_Voronoi_volume_A3": 9.8, "largest_move_of_the_host_A": 0.67, "guest_Bader_charge_e": -0.99, "segregation_energy_eV": -0.23}}, {"form": "in place of Ru, 2.6 Å from the plane", "such_places_per_nm2": 9.55, "r²SCAN": {"site_without_the_guest": {"neighbours": "12 Ru at a mean 2.68 Å", "Voronoi_volume_A3": 13.6}, "guest_off_that_site_A": 0.87, "guest_to_neighbours_A": {"Ru": [1.98, 2.09, 2.15, 2.19]}, "guest_Voronoi_volume_A3": 12.2, "largest_move_of_the_host_A": 0.6, "guest_Bader_charge_e": -0.93, "segregation_energy_eV": -0.22}}, {"form": "interstitial, 3.3 Å from the plane", "such_places_per_nm2": 9.55, "r²SCAN": {"nearest_site_of_the_clean_cell_A": 1.54, "guest_to_neighbours_A": {"Ru": [1.89, 1.91, 1.92, 1.93]}, "guest_Voronoi_volume_A3": 9.9, "largest_move_of_the_host_A": 0.35, "guest_Bader_charge_e": -0.98, "segregation_energy_eV": -0.18}}, {"form": "interstitial, 2.7 Å from the plane", "such_places_per_nm2": 9.55, "r²SCAN": {"nearest_site_of_the_clean_cell_A": 1.56, "guest_to_neighbours_A": {"Ru": [1.89, 1.91, 1.92, 1.94]}, "guest_Voronoi_volume_A3": 9.9, "largest_move_of_the_host_A": 0.4, "guest_Bader_charge_e": -0.98, "segregation_energy_eV": -0.15}}, {"form": "interstitial, 0.9 Å from the plane", "such_places_per_nm2": 9.55, "r²SCAN": {"nearest_site_of_the_clean_cell_A": 1.59, "guest_to_neighbours_A": {"Ru": [1.95, 1.98, 2.01, 2.01, 2.14]}, "guest_Voronoi_volume_A3": 9.1, "largest_move_of_the_host_A": 0.42, "guest_Bader_charge_e": -1.04, "segregation_energy_eV": -0.1}}], "lowest_form": {"segregation_energy_eV": {"r²SCAN": -0.6, "PBEsol": -0.64, "RPBE": -0.56}, "agreement": "The methods agree on the sign. In r²SCAN, PBEsol and RPBE the boundary binds the guest. They span 0.08 eV, or 12% of the largest."}, "cohesion": {"method": "The cell is parted at the weakest cut that was found for the clean boundary (others may be as weak) by 13 Å of vacuum, with a dipole correction, and relaxed. The change in the work of separation is the guest's energy on the faces less that in its lowest form at the boundary (Rice and Wang's measure), so a positive one strengthens it and a negative one embrittles it. This is ideal brittle parting, with no plasticity, and it matters only as far as the guest gathers there. r²SCAN relaxed 11 of the potential's forms on the faces.", "lab_check": "This sort passed its lab check, of the sign of a guest's effect on cohesion in metals. Most of those measurements are loose, and the size of the change is unchecked.", "doubts": ["Some of these results are doubtful; see the notes after them."], "with_the_guest_in_its_lowest_form_on_or_just_under_either_face": {"form": "added, 1.1 Å beyond the outermost plane of a face", "r²SCAN": {"guest_to_neighbours_A": {"Ru": [1.88, 1.92]}, "largest_move_of_the_host_A": 0.13, "guest_Bader_charge_e": -0.86, "change_in_work_function_eV": 0.36, "segregation_energy_eV": -4.28}, "change_in_work_of_separation_eV_per_guest": {"r²SCAN": -3.68, "PBEsol": -3.88, "RPBE": -3.84}, "at_this_coverage": {"r²SCAN": {"J_m2": -0.7, "percent_of_the_clean_work": -11.5}}, "agreement": "The methods agree on the sign. In r²SCAN, PBEsol and RPBE it lowers the work of separation of the boundary. They span 0.20 eV, or 5% of the largest."}, "with_the_guest_left_where_that_cut_finds_it": {"form": "added, 0.7 Å beyond the outermost plane of a face", "r²SCAN": {"guest_to_neighbours_A": {"Ru": [2.01, 2.02, 2.03]}, "largest_move_of_the_host_A": 0.1, "guest_Bader_charge_e": -0.92, "change_in_work_function_eV": 0.16, "segregation_energy_eV": -4.22}, "change_in_work_of_separation_eV_per_guest": {"r²SCAN": -3.62, "PBEsol": -3.81, "RPBE": -3.67}, "at_this_coverage": {"r²SCAN": {"J_m2": -0.69, "percent_of_the_clean_work": -11.3}}, "agreement": "The methods agree on the sign. In r²SCAN, PBEsol and RPBE it lowers the work of this parting, which isn't the easiest. They span 0.19 eV, or 5% of the largest."}, "notes_on_the_results": {"doubts": ["In r²SCAN, on the faces, the cell without the guest is magnetic, which may be an artefact."]}}, "structure": {"about": "The lowest form at the boundary, relaxed in r²SCAN, in Å, from the guest outwards. The boundary is normal to z.", "cell": [[9.367, 0.0, 0.0], [-4.684, 8.943, 0.0], [0.0, 0.0, 25.881]], "atoms": "O 0.00 0.00 0.00; Ru 0.15 1.77 0.72; Ru -0.76 -1.13 1.36; Ru 1.81 -0.69 0.04; Ru -1.10 -0.59 -1.53; Ru 0.45 1.50 -2.06; Ru -2.03 1.80 -0.70; Ru 0.33 -2.73 -0.71; Ru 1.29 -0.99 -2.64; Ru -2.19 1.08 1.96; Ru -3.11 -0.52 0.05; Ru 0.11 0.68 3.22; Ru 2.69 1.78 -0.71; Ru 2.48 1.06 1.94; Ru 1.67 -1.36 2.63; Ru -2.22 -3.03 0.66; Ru 0.16 -3.42 1.97; Ru 2.49 -2.99 0.74; Ru -1.89 1.08 -3.32; Ru 3.71 -0.55 -1.43; Ru -0.84 4.00 -0.03; Ru -1.91 -3.02 -2.02; Ru 1.71 3.55 1.32; Ru -0.69 3.15 2.63; Ru -3.01 -1.37 2.59; Ru -0.65 -1.78 3.89; Ru -1.07 -1.39 -3.95; Ru 4.02 -0.99 1.32; Ru 1.33 3.91 -1.37; Ru -3.39 -0.99 -2.65; Ru 2.79 1.06 -3.30; Ru -1.04 3.50 -2.64; Ru 2.79 -3.01 -1.99; Ru 0.48 0.65 -4.58; Ru 0.45 -3.41 -3.28; Ru -3.05 3.48 1.29; Ru -4.56 1.48 0.68; Ru -4.23 1.47 -2.02; Ru 1.68 2.69 3.89; Ru -2.22 0.24 4.53; Ru 1.27 3.09 -3.93; Ru 2.46 0.25 4.53; Ru -3.32 3.90 -1.38; Ru -2.22 -3.82 3.25; Ru 3.60 -1.38 -3.94; Ru 2.44 -3.82 3.24; Ru -3.01 2.68 3.88; Ru -4.57 0.66 3.23; Ru 1.26 -1.80 -5.22; Ru -0.67 2.28 5.17; Ru 5.02 -2.68 -0.70; Ru 0.12 -0.16 5.81; Ru 4.02 -1.79 3.88; Ru 1.68 -2.19 5.18; Ru -1.08 2.67 -5.24; Ru -3.42 3.09 -3.93; Ru -1.86 0.23 -5.88; Ru 0.12 -4.23 4.54; Ru 4.84 -3.40 1.95; Ru -4.21 0.64 -4.58; Ru -1.86 -3.83 -4.58; Ru -3.01 -2.19 5.18; Ru -3.43 -1.81 -5.23; Ru 2.82 0.23 -5.88; Ru 2.82 -3.83 -4.57; Ru -5.42 3.91 0.04; Ru -5.37 3.10 2.59; Ru 1.67 1.87 6.45; Ru -1.08 -2.21 -6.53; Ru 5.14 -3.41 -3.29; Ru -0.67 -2.60 6.46; Ru 1.26 2.26 -6.52; Ru 0.47 -0.18 -7.16; Ru -5.74 3.48 -2.63; Ru 0.48 -4.24 -5.87; Ru -3.01 1.87 6.45; Ru -4.57 -0.16 5.81; Ru -2.22 -0.57 7.09; Ru 2.46 -0.57 7.09; Ru -2.22 4.30 5.82; Ru -3.42 2.26 -6.51; Ru 3.60 -2.21 -6.52; Ru -5.36 2.27 5.18; Ru 4.80 -4.22 4.54; Ru -0.67 1.46 7.74; Ru 4.01 -2.60 6.45; Ru -1.08 1.86 -7.79; Ru 0.11 3.90 7.09; Ru -5.76 2.67 -5.22; Ru -4.21 -0.18 -7.15; Ru 1.26 -2.61 -7.79; Ru 0.11 -0.98 8.39; Ru 1.67 -3.02 7.74; Ru -1.87 4.30 -7.15; Ru -1.86 -0.58 -8.44; Ru 3.61 1.86 -7.79; Ru -3.01 -3.01 7.74; Ru 5.16 -4.24 -5.87; Ru 2.82 -0.58 -8.43; Ru 1.67 1.03 9.03; Ru 1.26 1.45 -9.08; Ru -4.57 3.90 7.09; Ru 0.48 3.89 -8.43; Ru -2.23 3.48 8.39; Ru 2.45 3.49 8.39; Ru -5.35 1.46 7.74; Ru -3.02 1.03 9.03; Ru -1.08 -3.02 -9.08; Ru -0.67 -3.44 9.03; Ru 4.79 -0.99 8.39; Ru 0.48 -0.99 -9.73; Ru -3.42 1.45 -9.08; Ru -6.91 4.31 5.82; Ru -2.20 -1.41 9.67; Ru 2.48 -1.41 9.67; Ru 5.95 -2.61 -7.79; Ru 0.14 3.06 9.67; Ru -4.20 3.89 -8.43; Ru 3.60 -3.02 -9.08; Ru -0.71 0.64 10.33; Ru 4.01 -3.44 9.03; Ru -1.07 1.03 -10.37; Ru -1.86 3.48 -9.73; Ru -6.55 4.29 -7.15; Ru 2.82 3.48 -9.73; Ru 1.27 -3.44 -10.37; Ru 3.61 1.03 -10.37; Ru 5.17 -0.99 -9.73; Ru 3.97 0.64 10.33; Ru 0.14 -1.82 10.93; Ru -4.54 3.06 9.67; Ru 1.63 -3.83 10.33; Ru -1.89 -1.42 -11.01; Ru 0.45 3.06 -11.01; Ru 2.79 -1.42 -11.01; Ru -2.20 2.65 10.93; Ru 2.48 2.65 10.93; Ru 1.61 0.21 11.55; Ru 1.31 0.64 -11.67; Ru -3.08 0.21 11.55; Ru 4.82 -1.82 10.93; Ru -3.38 0.64 -11.67; Ru -4.23 3.06 -11.01; Ru -1.04 -3.83 -11.67; Ru -0.74 -4.26 11.55; Ru 0.46 -1.82 -12.27; Ru 5.95 -3.44 -10.37; Ru 0.30 2.35 12.27; Ru -2.04 -2.12 12.27; Ru -1.89 2.65 -12.27; Ru 6.32 -3.83 10.33; Ru 2.64 -2.12 12.27; Ru 3.65 -3.83 -11.67; Ru 2.80 2.65 -12.27; Ru 3.95 -4.26 11.55; Ru -1.01 0.21 -12.89; Ru -4.39 2.35 12.27; Ru 3.67 0.21 -12.89; Ru 5.14 -1.82 -12.27; Ru 1.33 -4.26 -12.89; Ru 6.02 -4.26 -12.89"}, "run_times": ["relaxations with the learned potential PET-MAD, which propose the guest's sites, 3 runs (96 to 160 atoms): 138 to 494 s each on 16 vCPUs (AMD EPYC).", "r²SCAN relaxation, 4 runs (96 to 97 atoms): 108 to 309 s each on 8 vCPUs (AMD EPYC).", "r²SCAN single point, with a search for lower electronic states, in the DFT code (96 atoms): 428 s on 16 vCPUs (AMD EPYC).", "r²SCAN single point, with a search for lower electronic states, in the DFT code, 23 runs (96 to 161 atoms): 32 to 290 s each on one H200.", "PBEsol stresses of the perfect crystal, for its lattice, in the DFT code (2 atoms): 13 s on 16 vCPUs (AMD EPYC).", "PBEsol single point, with a search for lower electronic states, in the DFT code, 2 runs (96 to 97 atoms): 361 to 461 s each on 8 vCPUs (AMD EPYC).", "RPBE stresses of the perfect crystal, for its lattice, in the DFT code (2 atoms): 13 s on 16 vCPUs (AMD EPYC).", "RPBE single point, with a search for lower electronic states, in the DFT code, 2 runs (96 to 97 atoms): 391 to 618 s each on 8 vCPUs (AMD EPYC).", "r²SCAN relaxation, 15 runs (160 to 161 atoms): 14 to 180 s each on one H100.", "r²SCAN relaxation, 33 runs (160 to 161 atoms): 15 to 129 s each on one H200.", "r²SCAN single point, with a search for lower electronic states, in the DFT code, 6 runs (160 to 161 atoms): 71 to 316 s each on one H100.", "PBEsol single point, with a search for lower electronic states, in the DFT code, 2 runs (161 atoms): 35 to 69 s each on one H100.", "PBEsol single point, with a search for lower electronic states, in the DFT code, 3 runs (160 to 161 atoms): 33 to 58 s each on one H200.", "RPBE single point, with a search for lower electronic states, in the DFT code, 3 runs (160 to 161 atoms): 37 to 86 s each on one H100.", "RPBE single point, with a search for lower electronic states, in the DFT code, 2 runs (160 to 161 atoms): 64 s each on one H200."]}